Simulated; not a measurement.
{"material": "I4₁/amd YSi₂(001) on Pnma PrScO₃(101)", "family": "metals on semiconductors and insulators", "design": {"substrate": "PrScO3", "film": "YSi2", "fit": 1}, "method": "One abrupt interface between two stoichiometric slabs in vacuum, at 0 K, with the film strained to the substrate. Indices are on the axes of each space group's standard setting. Each crystal was relaxed beforehand in r²SCAN+rVV10 in VASP. The learned potential PET-MAD ranked its faces and endings, and with D3 chose the arrangement, and but for magnetic metals and some other magnets set the film's thinning and inner displacements and each slab's far face, which DFT holds as they are. r²SCAN+rVV10 in our DFT code (PAW, 480 eV, dipole correction) relaxed up to 6 Å on each side of the interface, and the same atoms of each slab alone, for up to three pairs of endings. The values are those of the pair with the highest work of separation less the cost of its two cuts, which is the potential's less what the bare slabs gain in DFT. Band edges are those of the unstrained bulk crystals in HSE06, plus any spin–orbit shift from r²SCAN in VASP, lined up by the atoms' potentials in each slab's middle, and followed to the interface along any field there.", "check_against_measurements": {"summary": "The barriers were compared with published measurements on 249 pairs, whatever face was measured and with a pair's two barriers related by its measured gap, and were 0.45 eV off for electrons and 0.53 for holes (root mean square), with the largest misses on wide gaps. Their differences between two substrates under one metal beat predicting none, though for electrons only narrowly without the gaps of over 5 eV, but those between two metals on one substrate didn't: they were 0.44 eV off against 0.38, though 70% of those measured at 0.2 eV or more had the right sign. The works were compared with those of 62 pairs, mostly from liquid drops on ceramics or glass and then raised by 28% (the median by which the solid metals' calculated surface energies exceed their liquids' measured surface tensions), and were 0.76 J/m² too high on average, most of all on nitrides, SiC and diamond, and their differences were worse than predicting none (1.04 against 0.54 J/m²). The dipole is unchecked. Where two metals' barriers were calculated to differ by 0.65 eV or more, the measured difference was typically a third of that, so a ranking of metals is the calculation's, and may not hold in real contacts. The 25 electron barriers that were calculated at 0.6 eV or less, with 1.5 eV or more for holes, were 0.5 eV too low on average. About a fifth of the library was added after this comparison: most of its magnets, ordered alloys and semimetals, every crystal of over 24 atoms, and those with Pr, Nd or a noble gas. Eleven electron barriers with those metals, seven of them Cr's, were then 0.77 eV off, or 0.43 without Cr on BN, which was 2.2 eV too low. Three more were stopped unfinished.", "properties": {"electron barrier": {"bar": "missed, with an error in a change of substrate of 0.63 eV, against a bar of 0.40 and 1.31 for predicting no change", "least_change_taken_as_resolved": "0.65 eV"}, "hole barrier": {"bar": "missed, with an error in a change of substrate of 0.80 eV, against a bar of 0.40 and 1.71 for predicting no change", "least_change_taken_as_resolved": "0.8 eV"}}, "failed": {"a barrier's change between two metals on one substrate": "an error of 0.44 eV, against a bar of 0.40 and 0.38 for predicting no change", "work of separation": "an error in a change of 1.04 J/m², against a bar of 0.45 and 0.54 for predicting no change"}}, "known_limit": "Against measurements of liquid metals on crystals with a gap, this method's works of separation did worse than predicting no change. They are those of ideal, clean faces, and can be many times the measured ones, above all on diamond, SiC and nitrides.", "warnings": ["The 4f electrons of Pr are held in the core, as for a trivalent atom, by pslibrary's PAW files with an added f projector that was set by agreement with VASP.", "In real PrScO₃, 4f levels can lie inside this gap, which may then be narrower by over 1 eV, with a higher valence edge, and neither code has them.", "Nothing tests how far the two crystals would react in time, or whether this interface could be grown. Other faces, endings or oxygen contents can give very different values."], "caution": "Some of these results are doubtful; see the notes after them.", "substrate": {"formula": "PrScO3", "space_group": "Pnma", "lattice_lengths_A": [5.805, 8.038, 5.608], "face": "(101)", "cells_in_the_ending": 1, "outer_planes_before_relaxing": "O, Pr₂O₄ at 1.4 Å, Pr₂ at 1.7 Å, O₄ at 3.1 Å (the cut goes through a plane of O₄, and leaves it partly filled, with O)", "on_the_relaxed_bare_face": "each element's outermost atom lies at a depth of 0.0 Å for O, 0.9 Å for Pr and 3.2 Å for Sc", "hse06_gap_eV": 6.07, "r2scan_rvv10_gap_without_spin_orbit_coupling_eV": 4.87, "spin_orbit_coupling_included": true, "bare_ionisation_energy_eV": 6.25, "bare_electron_affinity_eV": 0.19}, "film": {"formula": "YSi2", "space_group": "I4_1/amd", "lattice_lengths_A": [3.953, 3.953, 14.593], "face": "(001)", "cells_in_the_ending": 1, "outer_planes_before_relaxing": "Si, Y at 1.2 Å, Si at 2.4 Å", "on_the_relaxed_bare_face": "each element's outermost atom lies at a depth of 0.0 Å for Si and 1.1 Å for Y", "note": "The lattice lengths are the unstrained crystal's, and the bare levels the strained film's.", "bare_work_function_eV": 4.55}, "fit": "4 cells of YSi₂(001) on 1 of PrScO₃(101), with [100] along [010], in 64.9 Å² and 148 atoms; the film is strained by +2.1% and +1.7% in the plane and −2.9% along its normal", "values": {"electron_barrier_eV": 2.31, "hole_barrier_eV": 3.76, "work_of_separation_J_per_m2": 1.67, "shortest_distance_across_A": 1.66, "interface_dipole_eV": 2.05}, "standard_errors": {"work_of_separation_J_per_m2": 0.07, "electron_barrier_eV": 0.16, "hole_barrier_eV": 0.16, "interface_dipole_eV": 0.01, "shortest_distance_across_A": 0.03}, "definitions": {"electron_barrier_eV": "The substrate's conduction edge less the Fermi level.", "hole_barrier_eV": "The Fermi level less the substrate's valence edge.", "work_of_separation_J_per_m2": "The energy to part the interface into two relaxed slabs, with the film still strained.", "shortest_distance_across_A": "The shortest distance between an atom of the substrate and one of the film.", "interface_dipole_eV": "How far joining raises the film's levels against the substrate's, from where a common vacuum level puts them.", "standard_errors": "Rough allowances for tied endings, a field in a slab, charge in r²SCAN's bands or a semimetal's gap on the k-mesh. They aren't statistical, and leave out the method's own error."}, "search": ["the learned potential PET-MAD, with D3's dispersion, relaxed 30 placings of 3 pairs of endings, and has a work of separation of 1.57 J/m² for this one", "PrScO₃ ends, before relaxing and in one cell of its face, in O, Pr₂O₄ at 1.4 Å, Pr₂ at 1.7 Å, O₄ at 3.1 Å (the cut goes through a plane of O₄, and leaves it partly filled, with O)", "YSi₂ ends, before relaxing and in one cell of its face, in Si, Y at 1.2 Å, Si at 2.4 Å", "the potential has no spin, and was given La in place of Pr"], "other_endings": ["in the same DFT with PrScO₃ ending in O₃, Sc₄O at 0.5 Å, O₃ at 0.9 Å, Pr₂O₄ at 2.3 Å (the cut goes through a plane of O₄, and leaves it partly filled, with O₃), which ranks 0.16 J/m² behind: electron barrier 2.63 eV, hole barrier 3.44 eV, dipole +2.07 eV and work of separation 1.52 J/m², with a bare ionisation energy of 5.91 eV for PrScO₃ and Si–O nearest across (its joined cell's furthest atom, of O, moved 0.76 Å)", "in the same DFT with PrScO₃ ending in Pr₂O₂, O₄ at 1.6 Å, Sc₄O at 2.1 Å, O₃ at 2.5 Å (the cut goes through a plane of Pr₄O₄, and leaves it partly filled, with Pr₂O₂), which ranks 0.63 J/m² behind: electron barrier 2.52 eV, hole barrier 3.54 eV, dipole +2.35 eV and work of separation 1.05 J/m², with a bare ionisation energy of 5.74 eV for PrScO₃ and Si–O nearest across (its joined cell's furthest atom, of O, moved 0.45 Å)", "another pair of endings ties with the first, in this ranking or in the potential's alone, so its values could have come first"], "bonding": "shortest distance across 1.66 Å (Si–O, the film's atom first); contacts within 1.17 times their covalent radii and 0.7 Å of both atoms' shortest: Si–O 3.1 per nm² at 1.66–1.68 Å, Y–O 1.5 per nm² at 2.23 Å, Si–Pr 9.2 per nm² at 3.18–3.35 Å", "structure": {"cell_A": [[8.038, 0.0, 0.0], [0.0, 8.071, 0.0], [0.0, 0.0, 48.0]], "symbols": "O O O Sc Sc Sc Sc O O O O Pr Pr O O O O Pr Pr O O O O Sc Sc Sc Sc O O O O Pr Pr O O O O Pr Pr O O O O Sc Sc Sc Sc O O O O Pr Pr O O O O Pr Pr O O O O Sc Sc Sc Sc O O O O Pr Pr O O O O Pr Pr O O O O Sc Sc Sc Sc O O O O Pr Pr O O O O Pr Pr O Si Y Si Si Y Si Si Y Si Si Y Si Si Y Si Si Y Si Si Y Si Si Y Si Si Y Si Si Y Si Si Y Si Si Y Si Si Y Si Si Y Si Si Y Si Si Y Si", "substrate_atoms": 100, "positions_from_the_learned_potential_A": [[4.13, 5.46, 7.19], [7.9, 5.45, 7.19], [2.01, 7.69, 7.23], [0.1, 3.51, 7.44], [8.02, 7.48, 7.33], [4.03, 7.48, 7.33], [3.92, 3.51, 7.44], [6.03, 7.51, 7.86], [4.25, 1.53, 7.56], [7.81, 1.53, 7.56], [2.01, 3.43, 7.86], [2.02, 5.55, 9.17], [2.01, 1.24, 9.13], [4.57, 3.71, 9.28], [7.49, 3.71, 9.28], [3.64, 7.23, 9.33], [0.37, 7.23, 9.33], [6.03, 1.5, 9.29], [6.03, 5.7, 9.36], [6.03, 7.76, 10.82], [3.55, 1.48, 10.96], [0.47, 1.47, 10.96], [2.01, 4.04, 10.99], [8.01, 7.55, 11.35], [8.0, 3.48, 11.31], [4.06, 3.48, 11.31], [4.04, 7.55, 11.35], [6.03, 2.9, 11.6], [4.43, 5.52, 11.68], [7.63, 5.52, 11.68], [2.01, 7.26, 11.88], [2.01, 1.36, 13.05], [2.01, 5.29, 13.17], [4.46, 7.99, 13.32], [7.6, 7.99, 13.32], [3.58, 3.15, 13.33], [0.44, 3.15, 13.33], [6.03, 5.85, 13.49], [6.03, 1.7, 13.6], [6.03, 3.87, 14.78], [3.58, 5.63, 14.95], [0.44, 5.63, 14.95], [2.01, 0.14, 15.07], [0.0, 3.62, 15.35], [0.0, 7.66, 15.35], [4.02, 7.66, 15.35], [4.02, 3.62, 15.35], [6.03, 7.1, 15.62], [4.46, 1.61, 15.75], [7.6, 1.61, 15.75], [2.01, 3.37, 15.91], [2.01, 5.54, 17.09], [2.01, 1.39, 17.2], [4.46, 4.09, 17.36], [7.6, 4.09, 17.36], [3.58, 7.32, 17.37], [0.44, 7.32, 17.37], [6.03, 1.95, 17.52], [6.03, 5.88, 17.64], [6.03, 8.05, 18.81], [3.58, 1.73, 18.98], [0.44, 1.73, 18.98], [2.01, 4.32, 19.11], [0.0, 7.79, 19.38], [0.0, 3.76, 19.38], [4.02, 3.76, 19.38], [4.02, 7.79, 19.38], [6.03, 3.2, 19.65], [4.46, 5.79, 19.78], [7.6, 5.79, 19.78], [2.01, 7.54, 19.95], [2.02, 1.66, 21.13], [2.04, 5.59, 21.26], [4.4, 0.14, 21.42], [7.6, 0.17, 21.38], [3.6, 3.47, 21.44], [0.44, 3.41, 21.4], [6.04, 6.03, 21.54], [6.0, 1.93, 21.64], [6.05, 4.08, 22.88], [3.49, 5.9, 23.22], [0.43, 5.85, 23.01], [2.0, 0.45, 23.18], [0.02, 3.84, 23.4], [8.04, 7.86, 23.37], [3.99, 7.92, 23.43], [4.02, 3.87, 23.5], [6.01, 7.35, 23.65], [4.52, 1.85, 23.85], [7.67, 1.82, 23.94], [2.03, 3.58, 24.1], [1.9, 5.71, 25.34], [1.72, 1.58, 25.33], [4.69, 4.29, 25.42], [7.69, 4.27, 25.39], [3.39, 7.76, 25.52], [0.44, 7.45, 25.33], [6.02, 2.35, 25.63], [6.24, 6.04, 25.61], [5.49, 7.89, 27.02], [4.04, 7.9, 40.81], [6.05, 1.85, 39.73], [4.04, 7.9, 38.53], [6.06, 7.9, 37.32], [4.05, 1.85, 36.15], [6.06, 7.9, 35.03], [6.05, 1.85, 33.85], [4.05, 7.9, 32.67], [5.99, 1.82, 31.53], [4.03, 1.77, 30.22], [6.19, 7.89, 29.16], [0.07, 5.78, 28.25], [0.02, 7.9, 40.81], [2.03, 1.85, 39.73], [0.03, 7.9, 38.53], [2.04, 7.9, 37.32], [0.03, 1.85, 36.15], [2.04, 7.9, 35.03], [2.04, 1.85, 33.85], [0.03, 7.91, 32.75], [2.08, 1.84, 31.55], [0.02, 1.84, 30.44], [1.96, 7.91, 29.29], [3.83, 8.02, 27.12], [4.04, 3.86, 40.81], [6.05, 5.88, 39.73], [4.04, 3.87, 38.53], [6.06, 3.87, 37.32], [4.05, 5.89, 36.15], [6.06, 3.87, 35.03], [6.05, 5.89, 33.85], [4.05, 3.85, 32.71], [5.97, 5.89, 31.55], [4.06, 5.9, 30.15], [6.09, 3.83, 29.37], [0.03, 1.92, 28.16], [0.02, 3.86, 40.81], [2.03, 5.88, 39.73], [0.03, 3.87, 38.53], [2.04, 3.87, 37.32], [0.03, 5.89, 36.15], [2.04, 3.87, 35.03], [2.04, 5.89, 33.85], [0.02, 3.86, 32.76], [2.13, 5.9, 31.56], [0.03, 5.9, 30.52], [1.93, 3.86, 29.41], [3.83, 2.33, 27.94]], "relaxed_positions_A": [[4.13, 5.46, 7.19], [7.9, 5.45, 7.19], [2.01, 7.69, 7.23], [0.1, 3.51, 7.44], [8.02, 7.48, 7.33], [4.03, 7.48, 7.33], [3.92, 3.51, 7.44], [6.03, 7.51, 7.86], [4.25, 1.53, 7.56], [7.81, 1.53, 7.56], [2.01, 3.43, 7.86], [2.02, 5.55, 9.17], [2.01, 1.24, 9.13], [4.57, 3.71, 9.28], [7.49, 3.71, 9.28], [3.64, 7.23, 9.33], [0.37, 7.23, 9.33], [6.03, 1.5, 9.29], [6.03, 5.7, 9.36], [6.03, 7.76, 10.82], [3.55, 1.48, 10.96], [0.47, 1.47, 10.96], [2.01, 4.04, 10.99], [8.01, 7.55, 11.35], [8.0, 3.48, 11.31], [4.06, 3.48, 11.31], [4.04, 7.55, 11.35], [6.03, 2.9, 11.6], [4.43, 5.52, 11.68], [7.63, 5.52, 11.68], [2.01, 7.26, 11.88], [2.01, 1.36, 13.05], [2.01, 5.29, 13.17], [4.46, 7.99, 13.32], [7.6, 7.99, 13.32], [3.58, 3.15, 13.33], [0.44, 3.15, 13.33], [6.03, 5.85, 13.49], [6.03, 1.7, 13.6], [6.03, 3.87, 14.78], [3.58, 5.63, 14.95], [0.44, 5.63, 14.95], [2.01, 0.14, 15.07], [0.0, 3.62, 15.35], [0.0, 7.66, 15.35], [4.02, 7.66, 15.35], [4.02, 3.62, 15.35], [6.03, 7.1, 15.62], [4.46, 1.61, 15.75], [7.6, 1.61, 15.75], [2.01, 3.37, 15.91], [2.01, 5.54, 17.09], [2.01, 1.39, 17.2], [4.46, 4.09, 17.36], [7.6, 4.09, 17.36], [3.58, 7.32, 17.37], [0.44, 7.32, 17.37], [6.03, 1.95, 17.52], [6.03, 5.88, 17.64], [6.03, 8.05, 18.81], [3.58, 1.73, 18.98], [0.44, 1.73, 18.98], [2.01, 4.32, 19.11], [0.0, 7.79, 19.38], [0.0, 3.76, 19.38], [4.02, 3.76, 19.38], [4.02, 7.79, 19.38], [6.03, 3.2, 19.65], [4.46, 5.79, 19.78], [7.6, 5.79, 19.78], [2.01, 7.54, 19.95], [2.02, 1.65, 21.08], [2.03, 5.57, 21.24], [4.41, 0.22, 21.4], [7.59, 0.22, 21.36], [3.59, 3.46, 21.42], [0.46, 3.41, 21.39], [6.03, 6.1, 21.56], [6.01, 1.99, 21.7], [6.05, 4.13, 22.87], [3.55, 5.94, 23.07], [0.38, 5.88, 22.93], [2.0, 0.5, 23.14], [0.04, 3.89, 23.39], [8.06, 7.9, 23.35], [3.98, 7.97, 23.4], [4.0, 3.93, 23.48], [6.01, 7.42, 23.62], [4.51, 1.91, 23.86], [7.65, 1.87, 23.92], [2.03, 3.65, 24.1], [1.9, 5.68, 25.41], [1.72, 1.58, 25.31], [4.64, 4.45, 25.38], [7.69, 4.34, 25.36], [3.4, 7.75, 25.48], [0.45, 7.47, 25.28], [6.02, 2.53, 25.61], [6.25, 6.15, 25.57], [5.44, 7.8, 27.08], [4.07, 7.87, 40.74], [6.08, 1.82, 39.67], [4.07, 7.88, 38.47], [6.08, 7.87, 37.26], [4.08, 1.82, 36.08], [6.09, 7.88, 34.97], [6.08, 1.82, 33.79], [4.08, 7.89, 32.63], [5.99, 1.8, 31.47], [4.04, 1.75, 30.14], [6.19, 7.9, 29.18], [0.07, 5.73, 28.15], [0.05, 7.87, 40.74], [2.06, 1.82, 39.67], [0.05, 7.88, 38.47], [2.06, 7.87, 37.26], [0.06, 1.82, 36.08], [2.07, 7.88, 34.97], [2.06, 1.82, 33.79], [0.04, 7.9, 32.68], [2.08, 1.82, 31.48], [0.02, 1.82, 30.37], [1.96, 7.92, 29.29], [3.8, 8.03, 27.09], [4.07, 3.84, 40.74], [6.08, 5.86, 39.67], [4.07, 3.84, 38.47], [6.08, 3.84, 37.26], [4.08, 5.86, 36.08], [6.09, 3.84, 34.97], [6.08, 5.86, 33.79], [4.06, 3.83, 32.63], [5.98, 5.89, 31.51], [4.05, 5.85, 30.04], [6.09, 3.77, 29.37], [0.02, 1.91, 28.07], [0.05, 3.84, 40.74], [2.06, 5.86, 39.67], [0.05, 3.84, 38.47], [2.06, 3.84, 37.26], [0.06, 5.86, 36.08], [2.07, 3.84, 34.97], [2.06, 5.86, 33.79], [0.02, 3.83, 32.68], [2.14, 5.91, 31.51], [0.03, 5.87, 30.42], [1.93, 3.81, 29.4], [3.77, 2.33, 27.84]], "largest_force_eV_per_A": 0.057}, "notes_on_the_results": {"warnings": ["PrScO₃'s bare levels, and so the dipole, are those of its partly filled plane, and may be far from a real surface's. So may the line-up, where the crystals hardly bond.", "The joined cell has rearranged, moving an atom of Si in YSi₂ by 2.3 Å, and another search could end elsewhere.", "The crystals have begun to react or mix, and the values include that. These atoms have lost at least half of their shortest bonds to their own crystal, and are bonded to the other: 1 O of PrScO₃ (from Pr to Si)."]}, "run_times": ["structure search with the learned potential PET-MAD and D3 (148 atoms): 372 s on 16 vCPUs (AMD EPYC).", "r²SCAN+rVV10 potentials and edges of a bulk crystal in our DFT code (20 atoms): 6 s on 16 vCPUs (AMD EPYC).", "HSE06 band edges of a bulk crystal in our DFT code (20 atoms): 122 s on 60 vCPUs (AMD EPYC).", "r²SCAN+rVV10 relaxation of a slab in our DFT code, 7 runs (48 to 148 atoms): 28 to 606 s each on 16 vCPUs (AMD EPYC, Intel Xeon).", "r²SCAN+rVV10 single point of a slab in our DFT code, 7 runs (48 to 148 atoms): 24 to 565 s each on 16 vCPUs (AMD EPYC, Intel Xeon)."]}